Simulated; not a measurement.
{"formula": "Cu(H3PO4)2(H2PO4)2", "space_group": "P-1", "property": "magnetic ground state among collinear orders", "method": {"name": "r²SCAN+rVV10", "program": "dft", "known_error": "On insulators without a U in our tests, it told rightly whether a magnet has a net moment or is an antiferromagnet in 124 of 135, missed measured ordered moments by 0.4 μB on average, and gave an order to 9 of 22 that really have none. Its competing phases and elements may have used any of our builds. Put on one zero, their energies agreed within 0.13 meV per atom in nine of ten, but about one magnetic run in fifty ended in another state."}, "notes": ["The moments are spins alone, and a site's is that within a sphere whose radius is about 0.4 of its atom's shortest bond.", "A label such as O4 counts that element's sites, in the structure's order.", "Without a U, the gap in r²SCAN+rVV10 of a compound with moments on an open d shell can be several times too narrow."], "caution": "Some of these results are doubtful; see the notes after them.", "values": {"magnetic_order": "antiferromagnetic", "kind_of_order_is_decided_in_this_method": true, "net_moment_μB_per_formula_unit": 0.0, "site_moments_μB": {"Cu": [0.73, -0.73], "O4": [0.05, -0.05], "O6": [0.05, -0.05]}, "list_of_orders": [{"order": "the ground state's order (spins opposed in all of the Cu–Cu pairs at 5.17 Å, none at 7.37 Å and all at 7.92 Å)", "energy_meV_per_magnetic_atom": -1.6}, {"order": "spins opposed in all of the Cu–Cu pairs at 5.17 Å, all at 7.37 Å and none at 7.92 Å", "energy_meV_per_magnetic_atom": -1.6}, {"order": "spins opposed in all of the Cu–Cu pairs at 5.17 Å, none at 7.37 Å and none at 7.92 Å", "energy_meV_per_magnetic_atom": -1.6}, {"order": "spins opposed in all of the Cu–Cu pairs at 5.17 Å, all at 7.37 Å and all at 7.92 Å", "energy_meV_per_magnetic_atom": -1.6}, {"order": "parallel spins", "energy_meV_per_magnetic_atom": 0}]}, "structure": {"cell": {"a": 5.175, "b": 7.365, "c": 7.923, "alpha": 106.85, "beta": 97.68, "gamma": 93.41}, "sites": [["Cu", "1a", 0, 0, 0], ["H", "2i", 0.0049, 0.4145, 0.2171], ["H", "2i", 0.0964, 0.1066, 0.4332], ["H", "2i", 0.3262, 0.2825, 0.9266], ["H", "2i", 0.4072, 0.9661, 0.296], ["H", "2i", 0.4274, 0.4631, 0.3435], ["P", "2i", 0.0413, 0.2812, 0.6995], ["P", "2i", 0.4243, 0.8026, 0.79], ["O", "2i", 0.1166, 0.5405, 0.2669], ["O", "2i", 0.1059, 0.2416, 0.5064], ["O", "2i", 0.11, 0.8886, 0.2776], ["O", "2i", 0.1673, 0.7908, 0.8626], ["O", "2i", 0.303, 0.3477, 0.8321], ["O", "2i", 0.3317, 0.1653, 0.0698], ["O", "2i", 0.4193, 0.9612, 0.6958], ["O", "2i", 0.4204, 0.6079, 0.6436]], "relaxed_in": "r²SCAN+rVV10", "starting_structure": "a guess, made by putting other elements into another crystal's structure, and relaxing or resizing it with learned potentials"}, "ground_state": {"method": "r²SCAN+rVV10", "program": "dft", "energy_above_hull_meV_per_atom": 0}, "notes_on_the_results": {"notes": ["By their coarse meshes of k-points, the list's energies can be several meV off.", "Spins are opposed in all of the Cu–Cu pairs at 5.18 Å and in none at 7.37 Å. The spins form alternating (1 0 −1) layers, 4.6 Å apart.", "This is the lowest state found from nine collinear starts. The list's distances and energies, per Cu, are from rougher runs with fewer k-points, on the structure relaxed from parallel spins. With the two compared states relaxed and with the full k-points, this state lies 1.7 meV per Cu below parallel spins. The list leaves out further states, from −0.1 up."]}}